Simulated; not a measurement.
{"material": "P31c Si₃N₄(10-10) on P-3m1 MgO₂H₂(0001)", "family": "junctions of semiconductors and insulators", "design": {"substrate": "MgO2H2", "film": "Si3N4 P31c", "fit": 1}, "method": "One abrupt interface between two stoichiometric slabs in vacuum, at 0 K, with the film strained to the substrate. Indices are on the axes of each space group's standard setting. Each crystal was relaxed beforehand in r²SCAN+rVV10 in VASP. The learned potential PET-MAD ranked its faces and endings, and with D3 chose the arrangement, and but for magnetic metals and some other magnets set the film's thinning and inner displacements and each slab's far face, which DFT holds as they are. r²SCAN+rVV10 in our DFT code (PAW, 480 eV, dipole correction) relaxed up to 6 Å on each side of the interface, and the same atoms of each slab alone, for up to three pairs of endings. The values are those of the pair with the highest work of separation less the cost of its two cuts, which is the potential's less what the bare slabs gain in DFT. Band edges are those of the unstrained bulk crystals in HSE06, plus any spin–orbit shift from r²SCAN in VASP, lined up by the atoms' potentials in each slab's middle, and followed to the interface along any field there.", "check_against_measurements": {"summary": "The valence offsets were compared with published measurements on 103 pairs, whatever face was measured, and the conduction offsets on 40, many of them derived from measured gaps. They were 0.91 and 0.93 eV off (root mean square). Half of the valence offsets were within 0.38 eV, but 19 missed by over 1 eV, and the worst by 3.9 eV. Sorted afterwards, those with a face that is said to be made neutral by a partly filled plane, or with a warning of a field, did no better than predicting no change, and those with a gap of over 6 eV were about 1.2 eV off. The work and the dipole are unchecked. About a fifth of the library was added after this comparison: most of its magnets, ordered alloys and semimetals, every crystal of over 24 atoms, and those with Pr, Nd or a noble gas.", "properties": {"valence offset": {"bar": "missed, with a mean error in a change of 0.92 eV, against a bar of 0.35 and 1.76 for predicting no change", "least_change_taken_as_resolved": "0.95 eV"}, "conduction offset": {"bar": "missed, with a mean error in a change of 0.70 eV, against a bar of 0.35 and 1.42 for predicting no change", "least_change_taken_as_resolved": "0.95 eV"}}}, "warnings": ["Only those faces of Si₃N₄ that have small cells were tried, so it may have one of lower energy.", "Nothing tests how far the two crystals would react in time, or whether this interface could be grown. Other faces, endings or oxygen contents can give very different values."], "caution": "Some of these results are doubtful; see the notes after them.", "substrate": {"formula": "MgO2H2", "space_group": "P-3m1", "lattice_lengths_A": [3.12, 3.12, 4.574], "face": "(0001)", "cells_in_the_ending": 1, "outer_planes_before_relaxing": "H, O at 1.0 Å, Mg at 2.0 Å", "on_the_relaxed_bare_face": "each element's outermost atom lies at a depth of 0.0 Å for H, 1.0 Å for O and 2.0 Å for Mg", "hse06_gap_eV": 6.54, "r2scan_rvv10_gap_without_spin_orbit_coupling_eV": 5.34, "spin_orbit_coupling_included": false, "bare_ionisation_energy_eV": 5.52, "bare_electron_affinity_eV": -1.03}, "film": {"formula": "Si3N4", "space_group": "P31c", "lattice_lengths_A": [7.744, 7.744, 5.614], "face": "(10-10)", "cells_in_the_ending": 1, "outer_planes_before_relaxing": "Si, SiN at 0.7 Å, N₄ at 1.2 Å, Si at 1.7 Å (the cut goes through a plane of Si₂, and leaves it partly filled, with Si)", "on_the_relaxed_bare_face": "each element's outermost atom lies at a depth of 0.0 Å for Si and 0.2 Å for N", "note": "The lattice lengths are the unstrained crystal's, and the bare levels the strained film's.", "hse06_gap_eV": 6.14, "r2scan_rvv10_gap_without_spin_orbit_coupling_eV": 5.31, "spin_orbit_coupling_included": false, "bare_ionisation_energy_eV": 6.44, "bare_electron_affinity_eV": 0.3}, "fit": "2 cells of Si₃N₄(10-10) on 10 of MgO₂H₂(0001), with [0001] along [1-100], in 84.3 Å² and 368 atoms; the film is strained by +0.7% and −3.7% in the plane and +0.9% along its normal", "values": {"valence_offset_eV": 3.01, "conduction_offset_eV": 2.61, "work_of_separation_J_per_m2": 1.5, "shortest_distance_across_A": 1.62, "interface_dipole_eV": 3.93, "alignment": "staggered (type II), with the lower conduction edge in MgO₂H₂ and the higher valence edge in Si₃N₄"}, "standard_errors": {}, "definitions": {"valence_offset_eV": "The film's valence edge less the substrate's.", "conduction_offset_eV": "The film's conduction edge less the substrate's.", "work_of_separation_J_per_m2": "The energy to part the interface into two relaxed slabs, with the film still strained.", "shortest_distance_across_A": "The shortest distance between an atom of the substrate and one of the film.", "interface_dipole_eV": "How far joining raises the film's levels against the substrate's, from where a common vacuum level puts them."}, "search": ["the learned potential PET-MAD, with D3's dispersion, relaxed 32 placings of 2 pairs of endings, and has a work of separation of 1.61 J/m² for this one", "MgO₂H₂ ends, before relaxing and in one cell of its face, in H, O at 1.0 Å, Mg at 2.0 Å", "Si₃N₄ ends, before relaxing and in one cell of its face, in Si, SiN at 0.7 Å, N₄ at 1.2 Å, Si at 1.7 Å (the cut goes through a plane of Si₂, and leaves it partly filled, with Si)"], "other_endings": ["in the same DFT with Si₃N₄ ending in N₂, Si₂N at 0.5 Å, Si at 1.1 Å, Si at 1.7 Å (the cut goes through a plane of N₄, and leaves it partly filled, with N₂), which ranks 1.24 J/m² behind: valence offset −2.77 eV, conduction offset −3.17 eV, dipole +0.12 eV and work of separation 0.22 J/m², with a bare ionisation energy of 8.41 eV for Si₃N₄ and N–H nearest across (its joined cell's furthest atom, of N, moved 1.19 Å)"], "bonding": "shortest distance across 1.62 Å (N–H, the film's atom first); contacts within 1.17 times their covalent radii and 0.7 Å of both atoms' shortest: Si–O 3.6 per nm² at 1.73–1.90 Å", "structure": {"cell_A": [[0.0, 5.404, 0.0], [-15.599, 0.0, 0.0], [0.0, 0.0, 51.2]], "symbols": "H O Mg O H H O Mg O H H O Mg O H H O Mg O H H O Mg O H H O Mg O H H O Mg O H H O Mg O H H O Mg O H H O Mg O H H O Mg O H H O Mg O H H O Mg O H H O Mg O H H O Mg O H H O Mg O H H O Mg O H H O Mg O H H O Mg O H H O Mg O H H O Mg O H H O Mg O H H O Mg O H H O Mg O H H O Mg O H H O Mg O H H O Mg O H H O Mg O H H O Mg O H H O Mg O H H O Mg O H H O Mg O H H O Mg O H H O Mg O H H O Mg O H H O Mg O H H O Mg O H H O Mg O H H O Mg O H H O Mg O H Si Si N N N N N Si Si Si Si N N N N N N Si Si Si Si N N N N N Si Si Si Si N N N N N Si Si Si Si N N N N N N Si Si Si Si N N N N N Si Si Si Si N N N N N Si Si Si Si N N N N N N Si Si Si Si N N N N N Si Si Si Si N N N N N Si Si Si Si N N N N N N Si Si Si Si N N N N N Si Si Si Si N N N N N Si Si Si Si N N N N N N Si Si Si Si N N N N N Si Si Si Si N N N N N Si Si Si Si N N N N N N Si Si Si Si N N N N N Si Si", "substrate_atoms": 200, "positions_from_the_learned_potential_A": [[-10.91, 0.89, 6.55], [-10.91, 0.9, 7.5], [-12.47, 5.4, 8.53], [-12.47, 1.8, 9.57], [-12.48, 1.8, 10.53], [-10.92, 0.9, 11.15], [-10.92, 0.9, 12.12], [-12.48, -0.0, 13.15], [-12.48, 1.8, 14.19], [-12.48, 1.8, 15.16], [-10.92, 0.9, 15.73], [-10.92, 0.9, 16.69], [-12.48, -0.0, 17.73], [-12.48, 1.8, 18.77], [-12.37, 1.66, 19.71], [-10.74, 0.83, 20.45], [-10.91, 0.9, 21.4], [-12.49, 5.32, 22.36], [-12.28, 1.6, 23.68], [-13.07, 1.63, 24.32], [-12.47, 3.59, 6.55], [-12.47, 3.6, 7.5], [-14.03, 2.7, 8.53], [-14.03, 4.5, 9.57], [-14.04, 4.5, 10.53], [-12.48, 3.6, 11.15], [-12.48, 3.6, 12.12], [-14.04, 2.7, 13.15], [-14.04, 4.5, 14.19], [-14.04, 4.5, 15.16], [-12.48, 3.6, 15.73], [-12.48, 3.6, 16.69], [-14.04, 2.7, 17.73], [-14.04, 4.5, 18.77], [-13.93, 4.62, 19.71], [-12.6, 3.38, 20.34], [-12.5, 3.53, 21.29], [-14.1, 2.77, 22.33], [-14.02, 4.47, 23.4], [-14.01, 4.44, 24.38], [-7.79, 0.89, 6.55], [-7.79, 0.9, 7.5], [-9.35, 5.4, 8.53], [-9.35, 1.8, 9.57], [-9.36, 1.8, 10.53], [-7.8, 0.9, 11.15], [-7.8, 0.9, 12.12], [-9.36, -0.0, 13.15], [-9.36, 1.8, 14.19], [-9.36, 1.8, 15.16], [-7.8, 0.9, 15.73], [-7.8, 0.9, 16.69], [-9.36, -0.0, 17.73], [-9.36, 1.8, 18.77], [-9.37, 1.95, 19.71], [-8.06, 0.93, 20.49], [-7.91, 0.97, 21.43], [-9.38, 5.36, 22.54], [-9.83, 1.73, 23.85], [-9.11, 2.08, 24.41], [-9.35, 3.59, 6.55], [-9.35, 3.6, 7.5], [-10.91, 2.7, 8.53], [-10.91, 4.5, 9.57], [-10.92, 4.5, 10.53], [-9.36, 3.6, 11.15], [-9.36, 3.6, 12.12], [-10.92, 2.7, 13.15], [-10.92, 4.5, 14.19], [-10.92, 4.5, 15.16], [-9.36, 3.6, 15.73], [-9.36, 3.6, 16.69], [-10.92, 2.7, 17.73], [-10.92, 4.5, 18.77], [-11.02, 4.45, 19.72], [-9.33, 3.7, 20.36], [-9.36, 3.59, 21.31], [-10.92, 2.72, 22.27], [-10.98, 4.42, 23.3], [-11.13, 4.17, 24.24], [-4.67, 0.89, 6.55], [-4.67, 0.9, 7.5], [-6.23, 5.4, 8.53], [-6.23, 1.8, 9.57], [-6.24, 1.8, 10.53], [-4.68, 0.9, 11.15], [-4.68, 0.9, 12.12], [-6.24, -0.0, 13.15], [-6.24, 1.8, 14.19], [-6.24, 1.8, 15.16], [-4.68, 0.9, 15.73], [-4.68, 0.9, 16.69], [-6.24, -0.0, 17.73], [-6.24, 1.8, 18.77], [-6.32, 1.74, 19.72], [-4.65, 0.97, 20.44], [-4.65, 0.92, 21.4], [-6.29, 0.05, 22.45], [-6.33, 1.87, 23.36], [-6.25, 1.92, 24.33], [-6.23, 3.59, 6.55], [-6.23, 3.6, 7.5], [-7.79, 2.7, 8.53], [-7.79, 4.5, 9.57], [-7.8, 4.5, 10.53], [-6.24, 3.6, 11.15], [-6.24, 3.6, 12.12], [-7.8, 2.7, 13.15], [-7.8, 4.5, 14.19], [-7.8, 4.5, 15.16], [-6.24, 3.6, 15.73], [-6.24, 3.6, 16.69], [-7.8, 2.7, 17.73], [-7.8, 4.5, 18.77], [-7.72, 4.54, 19.72], [-6.18, 3.62, 20.26], [-6.22, 3.69, 21.22], [-7.71, 2.83, 22.26], [-7.81, 4.48, 23.37], [-7.85, 4.27, 24.36], [-1.55, 0.89, 6.55], [-1.55, 0.9, 7.5], [-3.12, 5.4, 8.53], [-3.11, 1.8, 9.57], [-3.12, 1.8, 10.53], [-1.56, 0.9, 11.15], [-1.56, 0.9, 12.12], [-3.12, -0.0, 13.15], [-3.12, 1.8, 14.19], [-3.12, 1.8, 15.16], [-1.56, 0.9, 15.73], [-1.56, 0.9, 16.69], [-3.12, -0.0, 17.73], [-3.12, 1.8, 18.77], [-3.09, 1.76, 19.72], [-1.59, 0.74, 20.44], [-1.58, 0.88, 21.39], [-3.12, 5.32, 22.43], [-3.29, 1.78, 23.69], [-2.87, 2.68, 23.78], [-3.11, 3.59, 6.55], [-3.11, 3.6, 7.5], [-4.68, 2.7, 8.53], [-4.67, 4.5, 9.57], [-4.68, 4.5, 10.53], [-3.12, 3.6, 11.15], [-3.12, 3.6, 12.12], [-4.68, 2.7, 13.15], [-4.68, 4.5, 14.19], [-4.68, 4.5, 15.16], [-3.12, 3.6, 15.73], [-3.12, 3.6, 16.69], [-4.68, 2.7, 17.73], [-4.68, 4.5, 18.77], [-4.71, 4.59, 19.72], [-3.26, 3.52, 20.41], [-3.12, 3.53, 21.36], [-4.8, 2.74, 22.35], [-4.7, 4.51, 23.4], [-4.89, 4.45, 24.35], [-14.03, 0.89, 6.55], [-14.03, 0.9, 7.5], [-15.59, 5.4, 8.53], [-15.59, 1.8, 9.57], [-15.6, 1.8, 10.53], [-14.04, 0.9, 11.15], [-14.04, 0.9, 12.12], [0.0, 0.0, 13.15], [0.0, 1.8, 14.19], [0.0, 1.8, 15.16], [-14.04, 0.9, 15.73], [-14.04, 0.9, 16.69], [0.0, 0.0, 17.73], [0.0, 1.8, 18.77], [-0.05, 1.83, 19.72], [-14.03, 1.02, 20.45], [-14.0, 0.94, 21.41], [-15.58, 0.02, 22.49], [-15.6, 1.87, 23.37], [-0.07, 2.18, 24.29], [-15.59, 3.59, 6.55], [-15.59, 3.6, 7.5], [-1.56, 2.7, 8.53], [-1.55, 4.5, 9.57], [-1.56, 4.5, 10.53], [0.0, 3.6, 11.15], [0.0, 3.6, 12.12], [-1.56, 2.7, 13.15], [-1.56, 4.5, 14.19], [-1.56, 4.5, 15.16], [0.0, 3.6, 15.73], [0.0, 3.6, 16.69], [-1.56, 2.7, 17.73], [-1.56, 4.5, 18.77], [-1.56, 4.38, 19.72], [-15.39, 3.76, 20.24], [-15.52, 3.69, 21.18], [-1.38, 2.75, 22.11], [-1.56, 4.34, 23.33], [-1.12, 4.2, 24.22], [-11.4, 4.28, 44.65], [-9.75, 1.46, 43.95], [-11.07, 0.51, 44.47], [-10.46, 3.07, 44.12], [-8.26, 0.97, 44.3], [-5.2, 4.43, 44.12], [-5.78, 1.79, 43.76], [-4.73, 0.58, 43.48], [-5.66, 3.26, 42.95], [-10.55, 3.21, 42.31], [-7.36, 1.47, 43.01], [-7.23, 3.12, 42.29], [-9.79, 1.74, 42.14], [-4.34, 0.5, 41.8], [-4.37, 3.25, 41.79], [-9.67, 4.51, 41.77], [-7.11, 0.36, 41.65], [-8.0, 4.3, 41.33], [-10.51, 0.51, 41.24], [-5.67, 0.52, 40.72], [-4.64, 3.24, 40.1], [-5.58, 4.59, 39.66], [-5.57, 1.87, 39.68], [-8.21, 4.01, 39.6], [-10.41, 0.43, 39.53], [-10.96, 3.13, 39.22], [-9.77, 4.34, 38.93], [-6.87, 4.34, 38.57], [-10.76, 1.64, 38.37], [-5.87, 1.64, 38.0], [-7.06, 0.43, 37.72], [-6.52, 3.13, 37.41], [-4.31, 1.3, 37.35], [-9.43, 4.59, 37.24], [-9.48, 1.88, 37.22], [-8.51, 0.55, 36.79], [-9.54, 3.25, 36.2], [-6.59, 3.26, 35.68], [-11.91, 1.63, 35.66], [-11.07, 3.12, 35.4], [-5.74, 1.88, 35.12], [-8.22, 0.55, 35.08], [-8.21, 3.26, 35.08], [-5.74, 4.58, 35.04], [-11.07, 0.42, 34.77], [-11.9, 4.33, 34.51], [-6.59, 0.55, 34.48], [-9.55, 0.55, 33.97], [-8.52, 3.26, 33.37], [-9.48, 4.59, 32.95], [-9.43, 1.88, 32.92], [-12.11, 4.01, 32.83], [-6.51, 0.43, 32.76], [-7.06, 3.13, 32.45], [-5.87, 4.34, 32.16], [-10.77, 4.34, 31.8], [-6.86, 1.64, 31.6], [-9.77, 1.64, 31.23], [-10.96, 0.43, 30.95], [-10.37, 3.16, 30.64], [-8.2, 1.32, 30.54], [-5.57, 4.58, 30.49], [-5.57, 1.89, 30.52], [-4.64, 0.55, 30.06], [-5.66, 3.23, 29.46], [-10.48, 3.25, 28.92], [-8.0, 1.61, 28.82], [-7.09, 3.07, 28.51], [-9.65, 1.85, 28.39], [-12.16, 0.55, 28.38], [-12.11, 3.21, 28.38], [-9.76, 4.5, 28.04], [-7.2, 0.44, 27.84], [-7.35, 4.19, 27.17], [-10.56, 0.58, 27.79], [-5.62, 0.55, 27.18], [-4.69, 3.24, 26.74], [-5.76, 4.45, 26.4], [-5.17, 1.72, 26.01], [-8.28, 3.76, 25.85], [-10.49, 0.41, 26.06], [-11.03, 3.21, 25.74], [-9.79, 4.23, 26.27], [-11.22, 1.62, 25.11], [-3.61, 4.28, 44.65], [-1.95, 1.46, 43.95], [-3.27, 0.51, 44.47], [-2.66, 3.07, 44.12], [-0.46, 0.97, 44.3], [-13.0, 4.43, 44.12], [-13.58, 1.79, 43.76], [-12.53, 0.58, 43.48], [-13.46, 3.26, 42.95], [-2.75, 3.21, 42.31], [-15.16, 1.47, 43.01], [-15.03, 3.12, 42.29], [-1.99, 1.74, 42.14], [-12.14, 0.5, 41.8], [-12.17, 3.25, 41.79], [-1.87, 4.51, 41.77], [-14.91, 0.36, 41.65], [-0.2, 4.3, 41.33], [-2.71, 0.51, 41.24], [-13.47, 0.52, 40.72], [-12.44, 3.24, 40.1], [-13.38, 4.59, 39.66], [-13.37, 1.87, 39.68], [-0.42, 4.01, 39.6], [-2.61, 0.43, 39.53], [-3.16, 3.13, 39.22], [-1.97, 4.34, 38.93], [-14.67, 4.34, 38.57], [-2.96, 1.64, 38.37], [-13.67, 1.64, 38.0], [-14.86, 0.43, 37.72], [-14.32, 3.13, 37.41], [-12.11, 1.3, 37.35], [-1.63, 4.59, 37.24], [-1.68, 1.88, 37.22], [-0.72, 0.55, 36.79], [-1.74, 3.25, 36.2], [-14.39, 3.26, 35.68], [-4.11, 1.63, 35.66], [-3.27, 3.12, 35.4], [-13.54, 1.88, 35.12], [-0.42, 0.55, 35.08], [-0.41, 3.26, 35.08], [-13.54, 4.58, 35.04], [-3.27, 0.42, 34.77], [-4.1, 4.33, 34.51], [-14.39, 0.55, 34.48], [-1.75, 0.55, 33.97], [-0.72, 3.26, 33.37], [-1.68, 4.59, 32.95], [-1.63, 1.88, 32.92], [-4.31, 4.01, 32.83], [-14.31, 0.43, 32.76], [-14.86, 3.13, 32.45], [-13.67, 4.34, 32.16], [-2.97, 4.34, 31.8], [-14.66, 1.64, 31.6], [-1.98, 1.64, 31.23], [-3.16, 0.43, 30.95], [-2.58, 3.15, 30.66], [-0.4, 1.32, 30.54], [-13.36, 4.57, 30.49], [-13.37, 1.89, 30.5], [-12.44, 0.55, 30.05], [-13.45, 3.23, 29.44], [-2.68, 3.24, 28.95], [-0.17, 1.6, 28.81], [-14.89, 3.07, 28.49], [-1.85, 1.85, 28.42], [-4.36, 0.56, 28.38], [-4.32, 3.21, 28.42], [-1.96, 4.49, 28.09], [-14.99, 0.43, 27.83], [-15.11, 4.19, 27.15], [-2.74, 0.57, 27.85], [-13.39, 0.56, 27.15], [-12.47, 3.21, 26.68], [-13.54, 4.44, 26.38], [-12.95, 1.71, 26.01], [-0.49, 3.78, 25.84], [-2.66, 0.41, 26.1], [-3.23, 3.2, 25.85], [-1.98, 4.22, 26.32], [-3.54, 1.6, 25.38]], "relaxed_positions_A": [[-10.91, 0.89, 6.55], [-10.91, 0.9, 7.5], [-12.47, 5.4, 8.53], [-12.47, 1.8, 9.57], [-12.48, 1.8, 10.53], [-10.92, 0.9, 11.15], [-10.92, 0.9, 12.12], [-12.48, 0.0, 13.15], [-12.48, 1.8, 14.19], [-12.48, 1.8, 15.16], [-10.92, 0.9, 15.73], [-10.92, 0.9, 16.69], [-12.48, 0.0, 17.73], [-12.48, 1.8, 18.77], [-12.35, 1.66, 19.71], [-10.73, 0.82, 20.43], [-10.92, 0.9, 21.37], [-12.49, 5.32, 22.36], [-12.29, 1.59, 23.67], [-13.07, 1.64, 24.33], [-12.47, 3.59, 6.55], [-12.47, 3.6, 7.5], [-14.03, 2.7, 8.53], [-14.03, 4.5, 9.57], [-14.04, 4.5, 10.53], [-12.48, 3.6, 11.15], [-12.48, 3.6, 12.12], [-14.04, 2.7, 13.15], [-14.04, 4.5, 14.19], [-14.04, 4.5, 15.16], [-12.48, 3.6, 15.73], [-12.48, 3.6, 16.69], [-14.04, 2.7, 17.73], [-14.04, 4.5, 18.77], [-13.93, 4.63, 19.71], [-12.62, 3.37, 20.33], [-12.51, 3.53, 21.28], [-14.09, 2.76, 22.36], [-14.02, 4.47, 23.39], [-14.01, 4.45, 24.37], [-7.79, 0.89, 6.55], [-7.79, 0.9, 7.5], [-9.35, 5.4, 8.53], [-9.35, 1.8, 9.57], [-9.36, 1.8, 10.53], [-7.8, 0.9, 11.15], [-7.8, 0.9, 12.12], [-9.36, 0.0, 13.15], [-9.36, 1.8, 14.19], [-9.36, 1.8, 15.16], [-7.8, 0.9, 15.73], [-7.8, 0.9, 16.69], [-9.36, 0.0, 17.73], [-9.36, 1.8, 18.77], [-9.38, 1.96, 19.71], [-8.08, 0.91, 20.46], [-7.91, 0.97, 21.41], [-9.39, 5.37, 22.54], [-9.82, 1.73, 23.82], [-9.11, 2.09, 24.39], [-9.35, 3.59, 6.55], [-9.35, 3.6, 7.5], [-10.91, 2.7, 8.53], [-10.91, 4.5, 9.57], [-10.92, 4.5, 10.53], [-9.36, 3.6, 11.15], [-9.36, 3.6, 12.12], [-10.92, 2.7, 13.15], [-10.92, 4.5, 14.19], [-10.92, 4.5, 15.16], [-9.36, 3.6, 15.73], [-9.36, 3.6, 16.69], [-10.92, 2.7, 17.73], [-10.92, 4.5, 18.77], [-11.03, 4.44, 19.72], [-9.33, 3.72, 20.33], [-9.37, 3.59, 21.29], [-10.92, 2.72, 22.26], [-10.98, 4.42, 23.3], [-11.12, 4.16, 24.23], [-4.67, 0.89, 6.55], [-4.67, 0.9, 7.5], [-6.23, 5.4, 8.53], [-6.23, 1.8, 9.57], [-6.24, 1.8, 10.53], [-4.68, 0.9, 11.15], [-4.68, 0.9, 12.12], [-6.24, 0.0, 13.15], [-6.24, 1.8, 14.19], [-6.24, 1.8, 15.16], [-4.68, 0.9, 15.73], [-4.68, 0.9, 16.69], [-6.24, 0.0, 17.73], [-6.24, 1.8, 18.77], [-6.33, 1.73, 19.72], [-4.64, 0.98, 20.42], [-4.66, 0.91, 21.38], [-6.3, 0.04, 22.45], [-6.34, 1.86, 23.35], [-6.27, 1.91, 24.32], [-6.23, 3.59, 6.55], [-6.23, 3.6, 7.5], [-7.79, 2.7, 8.53], [-7.79, 4.5, 9.57], [-7.8, 4.5, 10.53], [-6.24, 3.6, 11.15], [-6.24, 3.6, 12.12], [-7.8, 2.7, 13.15], [-7.8, 4.5, 14.19], [-7.8, 4.5, 15.16], [-6.24, 3.6, 15.73], [-6.24, 3.6, 16.69], [-7.8, 2.7, 17.73], [-7.8, 4.5, 18.77], [-7.7, 4.52, 19.72], [-6.15, 3.59, 20.25], [-6.23, 3.67, 21.21], [-7.73, 2.82, 22.26], [-7.82, 4.48, 23.35], [-7.86, 4.26, 24.35], [-1.55, 0.89, 6.55], [-1.55, 0.9, 7.5], [-3.12, 5.4, 8.53], [-3.11, 1.8, 9.57], [-3.12, 1.8, 10.53], [-1.56, 0.9, 11.15], [-1.56, 0.9, 12.12], [-3.12, 0.0, 13.15], [-3.12, 1.8, 14.19], [-3.12, 1.8, 15.16], [-1.56, 0.9, 15.73], [-1.56, 0.9, 16.69], [-3.12, 0.0, 17.73], [-3.12, 1.8, 18.77], [-3.07, 1.77, 19.73], [-1.61, 0.73, 20.42], [-1.59, 0.88, 21.37], [-3.12, 5.32, 22.43], [-3.29, 1.79, 23.68], [-2.9, 2.7, 23.77], [-3.11, 3.59, 6.55], [-3.11, 3.6, 7.5], [-4.68, 2.7, 8.53], [-4.67, 4.5, 9.57], [-4.68, 4.5, 10.53], [-3.12, 3.6, 11.15], [-3.12, 3.6, 12.12], [-4.68, 2.7, 13.15], [-4.68, 4.5, 14.19], [-4.68, 4.5, 15.16], [-3.12, 3.6, 15.73], [-3.12, 3.6, 16.69], [-4.68, 2.7, 17.73], [-4.68, 4.5, 18.77], [-4.71, 4.6, 19.72], [-3.26, 3.53, 20.4], [-3.13, 3.53, 21.35], [-4.81, 2.74, 22.35], [-4.71, 4.51, 23.39], [-4.91, 4.46, 24.34], [-14.03, 0.89, 6.55], [-14.03, 0.9, 7.5], [-15.59, 5.4, 8.53], [-15.59, 1.8, 9.57], [-15.6, 1.8, 10.53], [-14.04, 0.9, 11.15], [-14.04, 0.9, 12.12], [0.0, 0.0, 13.15], [0.0, 1.8, 14.19], [0.0, 1.8, 15.16], [-14.04, 0.9, 15.73], [-14.04, 0.9, 16.69], [0.0, 0.0, 17.73], [0.0, 1.8, 18.77], [-0.05, 1.83, 19.72], [-14.03, 1.03, 20.44], [-14.01, 0.93, 21.39], [-15.59, 0.01, 22.48], [-15.61, 1.86, 23.36], [-0.08, 2.14, 24.3], [-15.59, 3.59, 6.55], [-15.59, 3.6, 7.5], [-1.56, 2.7, 8.53], [-1.55, 4.5, 9.57], [-1.56, 4.5, 10.53], [0.0, 3.6, 11.15], [0.0, 3.6, 12.12], [-1.56, 2.7, 13.15], [-1.56, 4.5, 14.19], [-1.56, 4.5, 15.16], [0.0, 3.6, 15.73], [0.0, 3.6, 16.69], [-1.56, 2.7, 17.73], [-1.56, 4.5, 18.77], [-1.54, 4.38, 19.72], [-15.38, 3.74, 20.24], [-15.53, 3.66, 21.18], [-1.39, 2.73, 22.13], [-1.56, 4.34, 23.33], [-1.11, 4.2, 24.21], [-11.41, 4.28, 44.66], [-9.75, 1.46, 43.95], [-11.07, 0.51, 44.48], [-10.46, 3.07, 44.12], [-8.26, 0.97, 44.3], [-5.2, 4.43, 44.12], [-5.78, 1.79, 43.77], [-4.73, 0.58, 43.49], [-5.66, 3.26, 42.96], [-10.55, 3.21, 42.32], [-7.36, 1.47, 43.01], [-7.23, 3.12, 42.3], [-9.79, 1.74, 42.15], [-4.34, 0.5, 41.8], [-4.37, 3.26, 41.79], [-9.67, 4.51, 41.77], [-7.11, 0.36, 41.65], [-8.0, 4.3, 41.34], [-10.51, 0.51, 41.25], [-5.67, 0.52, 40.73], [-4.64, 3.25, 40.11], [-5.58, 4.59, 39.67], [-5.57, 1.87, 39.68], [-8.22, 4.01, 39.61], [-10.41, 0.43, 39.54], [-10.96, 3.13, 39.23], [-9.77, 4.34, 38.94], [-6.87, 4.34, 38.58], [-10.76, 1.64, 38.37], [-5.88, 1.64, 38.0], [-7.06, 0.43, 37.72], [-6.52, 3.13, 37.41], [-4.31, 1.3, 37.35], [-9.43, 4.59, 37.25], [-9.48, 1.88, 37.23], [-8.52, 0.55, 36.8], [-9.54, 3.25, 36.2], [-6.59, 3.26, 35.69], [-11.91, 1.63, 35.67], [-11.07, 3.12, 35.41], [-5.74, 1.88, 35.12], [-8.22, 0.55, 35.09], [-8.21, 3.26, 35.09], [-5.74, 4.58, 35.05], [-11.07, 0.43, 34.78], [-11.9, 4.33, 34.52], [-6.59, 0.56, 34.49], [-9.55, 0.55, 33.97], [-8.52, 3.26, 33.38], [-9.48, 4.59, 32.95], [-9.43, 1.89, 32.92], [-12.11, 4.01, 32.84], [-6.51, 0.43, 32.77], [-7.06, 3.13, 32.46], [-5.87, 4.34, 32.17], [-10.77, 4.34, 31.81], [-6.86, 1.64, 31.6], [-9.77, 1.64, 31.23], [-10.96, 0.43, 30.95], [-10.37, 3.16, 30.64], [-8.2, 1.33, 30.54], [-5.57, 4.58, 30.49], [-5.57, 1.89, 30.51], [-4.64, 0.55, 30.07], [-5.66, 3.23, 29.46], [-10.48, 3.25, 28.92], [-7.99, 1.6, 28.82], [-7.08, 3.06, 28.48], [-9.65, 1.85, 28.38], [-12.16, 0.56, 28.37], [-12.11, 3.21, 28.37], [-9.76, 4.5, 28.02], [-7.2, 0.43, 27.83], [-7.35, 4.19, 27.16], [-10.56, 0.58, 27.79], [-5.62, 0.56, 27.18], [-4.69, 3.25, 26.74], [-5.76, 4.46, 26.38], [-5.17, 1.72, 26.01], [-8.28, 3.74, 25.83], [-10.49, 0.42, 26.05], [-11.03, 3.21, 25.72], [-9.78, 4.24, 26.25], [-11.22, 1.62, 25.11], [-3.61, 4.28, 44.66], [-1.95, 1.46, 43.95], [-3.27, 0.51, 44.48], [-2.66, 3.07, 44.12], [-0.46, 0.97, 44.3], [-13.0, 4.43, 44.12], [-13.58, 1.79, 43.77], [-12.53, 0.58, 43.49], [-13.46, 3.26, 42.96], [-2.75, 3.21, 42.32], [-15.16, 1.47, 43.01], [-15.03, 3.12, 42.3], [-1.99, 1.74, 42.15], [-12.14, 0.5, 41.8], [-12.17, 3.26, 41.79], [-1.87, 4.51, 41.77], [-14.91, 0.36, 41.65], [-0.2, 4.3, 41.34], [-2.71, 0.51, 41.25], [-13.47, 0.52, 40.73], [-12.44, 3.25, 40.11], [-13.38, 4.59, 39.67], [-13.37, 1.87, 39.68], [-0.42, 4.01, 39.61], [-2.61, 0.43, 39.54], [-3.16, 3.13, 39.23], [-1.97, 4.34, 38.94], [-14.67, 4.34, 38.58], [-2.96, 1.64, 38.37], [-13.67, 1.64, 38.0], [-14.86, 0.43, 37.72], [-14.32, 3.13, 37.41], [-12.11, 1.3, 37.35], [-1.63, 4.59, 37.25], [-1.68, 1.88, 37.23], [-0.72, 0.55, 36.8], [-1.74, 3.25, 36.2], [-14.39, 3.26, 35.69], [-4.11, 1.63, 35.67], [-3.27, 3.12, 35.41], [-13.54, 1.88, 35.12], [-0.42, 0.55, 35.09], [-0.41, 3.26, 35.09], [-13.54, 4.58, 35.05], [-3.28, 0.43, 34.78], [-4.1, 4.33, 34.52], [-14.39, 0.56, 34.49], [-1.75, 0.55, 33.97], [-0.72, 3.26, 33.38], [-1.68, 4.59, 32.95], [-1.63, 1.89, 32.92], [-4.32, 4.01, 32.84], [-14.31, 0.43, 32.77], [-14.86, 3.13, 32.46], [-13.67, 4.34, 32.17], [-2.97, 4.34, 31.81], [-14.66, 1.64, 31.6], [-1.98, 1.64, 31.23], [-3.16, 0.43, 30.95], [-2.58, 3.16, 30.65], [-0.4, 1.33, 30.54], [-13.36, 4.57, 30.49], [-13.38, 1.89, 30.49], [-12.44, 0.55, 30.05], [-13.45, 3.23, 29.44], [-2.68, 3.24, 28.95], [-0.17, 1.6, 28.81], [-14.88, 3.07, 28.47], [-1.84, 1.86, 28.4], [-4.36, 0.57, 28.38], [-4.32, 3.22, 28.41], [-1.96, 4.5, 28.07], [-14.99, 0.43, 27.82], [-15.12, 4.19, 27.14], [-2.74, 0.57, 27.85], [-13.4, 0.56, 27.15], [-12.47, 3.22, 26.68], [-13.55, 4.45, 26.36], [-12.95, 1.72, 26.0], [-0.49, 3.78, 25.82], [-2.66, 0.41, 26.09], [-3.23, 3.2, 25.84], [-1.98, 4.22, 26.31], [-3.55, 1.61, 25.37]], "largest_force_eV_per_A": 0.045}, "notes_on_the_results": {"warnings": ["Alone, the slab of Si₃N₄ has states deep in its gap, as a face that isn't fully reconstructed does. Its bare levels, the dipole and the work may therefore be far from a real surface's, and so may the line-up where the crystals hardly bond."]}, "run_times": ["structure search with the learned potential PET-MAD and D3 (368 atoms): 1,862 s on 16 vCPUs (AMD EPYC).", "r²SCAN+rVV10 potentials and edges of a bulk crystal in our DFT code, 2 runs (5 to 28 atoms): 3 to 8 s each on 16 vCPUs (AMD EPYC).", "HSE06 band edges of a bulk crystal in our DFT code, 2 runs (5 to 28 atoms): 7 to 12 s each on 16 vCPUs (AMD EPYC).", "r²SCAN+rVV10 relaxation of a slab in our DFT code, 5 runs (168 to 368 atoms): 72 to 1,053 s each on 16 vCPUs (AMD EPYC, Intel Xeon).", "r²SCAN+rVV10 single point of a slab in our DFT code, 5 runs (168 to 368 atoms): 34 to 265 s each on 16 vCPUs (AMD EPYC)."]}